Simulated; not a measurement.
{"formula": "Y4PtSn8", "space_group": "Pmm2", "property": "Bader charges", "method": {"name": "r²SCAN, with Bader's analysis of the density", "program": "our DFT code", "known_error": "In our tests on over 100 crystals, our DFT code's and VASP's mean charges of an element differed by 0.01 e in the median, and by about 0.3 e at most, in perchlorates, where our DFT code's match a calculation with all the electrons."}, "notes": ["Sites are numbered by element in the order of the structure's list, and are given only where an element's atoms differ by 0.05 e or more.", "A Bader charge is not an oxidation state: in a salt it's usually smaller, and in an alloy it also counts how the atoms share the space.", "Our own script averages the atoms' charges, and gives any maximum of the density on a bond between two like atoms of a non-metal or metalloid to those atoms.", "Electrons between the atoms, as in an electride, count as an atom's unless the density has a maximum there.", "The values leave out spin–orbit coupling."], "values": {"mean_charges_e": {"Y": 1.6, "Pt": -1.59, "Sn": -0.6}, "charges_of_unlike_sites_e": {"Y1": 1.58, "Y2": 1.53, "Y3": 1.55, "Y4": 1.75, "Sn1": -0.56, "Sn2": -0.76, "Sn3": -0.93, "Sn4": -0.12, "Sn5": -0.79, "Sn6": -0.11, "Sn7": -0.99, "Sn8": -0.57}, "mean_basin_volumes_Å3": {"Y": 17.3, "Pt": 26.6, "Sn": 29.7}}, "structure": {"cell": {"a": 4.351, "b": 4.387, "c": 17.465}, "sites": [["Y", "1a", 0, 0, 0], ["Y", "1b", 0, 0.5, 0.4827], ["Y", "1c", 0.5, 0, 0.1981], ["Y", "1d", 0.5, 0.5, 0.7009], ["Pt", "1a", 0, 0, 0.7721], ["Sn", "1a", 0, 0, 0.3426], ["Sn", "1a", 0, 0, 0.6251], ["Sn", "1b", 0, 0.5, 0.1608], ["Sn", "1b", 0, 0.5, 0.8617], ["Sn", "1c", 0.5, 0, 0.5161], ["Sn", "1c", 0.5, 0, 0.8631], ["Sn", "1d", 0.5, 0.5, 0.0473], ["Sn", "1d", 0.5, 0.5, 0.3368]], "relaxed_in": "r²SCAN", "starting_structure": "a guess, made by putting other elements into a known structure and scaling its cell"}, "ground_state": {"method": "r²SCAN", "program": "our DFT code", "energy_above_hull_meV_per_atom": 52, "magnetic_order": "none"}, "run_times": {"this_property": ["Our DFT code, r²SCAN single point with Bader charges (13 atoms, 256 k-points): 23 s on 16 vCPUs (AMD EPYC)."]}}